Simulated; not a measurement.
{"formula": "RhIr3Si4", "space_group": "Pm", "property": "orbital make-up of the electronic states", "method": {"name": "r²SCAN, with Löwdin's projections of the states", "program": "our DFT code", "known_error": "In our tests on 61 crystals, our DFT code and VASP agreed within 0.05 eV on a centre and 1 point on a share nine times in ten, but another choice of orbitals often changes a share by 10 to 60% of itself, and typically moves a centre by 0.1 eV, or by 0.3 for an early metal's d and 0.7 for a metal's p."}, "notes": ["Our DFT code projects the states on free atoms' orbitals, made orthogonal by Löwdin's method, and our own script averages over energy, so counts and shares are approximate.", "A shell's centre is the mean energy of the middle 80% of its filled states, over all its element's atoms, and its marks are the means around their 10% and 90% points. Its count includes its share of the bonds, so a formally empty shell has one too.", "Energies are from the Fermi level, and states are counted down to −12 eV, or −17 for Si 3p. A shell may have gaps between its marks, so its centre is a mean and needn't be a level. Weight in a distant band can pull a mark far out, and the centre too.", "Densities of states are of both spins, and are converged to about 5%, except beside narrow peaks and in dips. Those at the Fermi level are averaged over about 0.1 eV, so beside a steep edge they take in its tail.", "The rest of the states lies in shells that aren't named, such as most elements' outer s, or in no orbital, as between the atoms. Most metals' empty p shells aren't projected on, so their neighbours' counts and shares take in part of that weight.", "These states are calculated without spin–orbit coupling, which would split Ir 5d."], "caution": "The crystal's structure or ground state is in some doubt; see the notes after the results.", "structure": {"cell": {"a": 5.558, "b": 3.175, "c": 6.333, "beta": 89.92}, "sites": [["Rh", "1a", 0, 0, 0], ["Ir", "1a", 0.5006, 0, 0.0891], ["Ir", "1b", -0.0013, 0.5, 0.591], ["Ir", "1b", 0.499, 0.5, 0.4991], ["Si", "1a", 0.1818, 0, 0.3529], ["Si", "1a", 0.6827, 0, 0.7359], ["Si", "1b", 0.3158, 0.5, 0.8549], ["Si", "1b", 0.8178, 0.5, 0.2323]], "relaxed_in": "r²SCAN", "starting_structure": "a guess, made by putting other elements into another crystal's structure, and relaxing or resizing it with learned potentials"}, "values": {"filled_shells": {"Rh 4d": {"electrons_per_atom": 8.4, "centre_eV": -3.3, "lower_mark_eV": -6.1, "upper_mark_eV": -1.1}, "Ir 5d": {"electrons_per_atom": 8.1, "centre_eV": -3.72, "lower_mark_eV": -6.7, "upper_mark_eV": -1.2}, "Si 3p": {"electrons_per_atom": 2.7, "centre_eV": -4.81, "lower_mark_eV": -8.8, "upper_mark_eV": -1.5}}, "states_at_the_fermi_level_per_eV_per_atom": 0.18, "mean_states_per_eV_per_atom_in_ranges_from_the_fermi_level": {"−1.5 to 0 eV": 0.49, "−0.3 to 0 eV": 0.26, "0 to 0.3 eV": 0.22, "0 to 1.5 eV": 0.22}, "shares_at_the_fermi_level_percent": {"Ir 5d": 50, "Si 3p": 21, "Rh 4d": 18, "the rest": 12}, "states_at_the_fermi_level_per_eV_per_atom_of_its_element": {"Rh 4d": 0.26, "Ir 5d": 0.24, "Si 3p": 0.075}}, "ground_state": {"method": "r²SCAN", "program": "our DFT code", "energy_above_hull_meV_per_atom": 0, "magnetic_order": "ferrimagnetic", "kind_of_order_is_decided_in_this_method": false}, "notes_on_the_results": {"notes": ["Within 1.5 eV of the Fermi level the density of states, per eV and atom and averaged over about 0.1 eV, is highest (0.92) at the lower end of that range. Within 1.5 eV of the Fermi level it is lowest (0.17) at +0.65 eV.", "The remaining notes are on the crystal's structure and ground state.", "DFT often gives a metal weak moments that the real one lacks, so this one's may not be real."]}, "run_times": {"this_property": ["Our DFT code, r²SCAN single point with density of states (8 atoms, 462 k-points, 2,772-point k-mesh for the density of states, spin-polarised): 86 s on 16 vCPUs (AMD EPYC)."]}}